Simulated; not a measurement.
{"formula": "Y5AlBi2", "space_group": "Pnma", "property": "orbital make-up of the electronic states", "method": {"name": "r²SCAN+rVV10, with Löwdin's projections of the states", "program": "our DFT code", "known_error": "In our tests on 61 crystals, our DFT code and VASP agreed within 0.05 eV on a centre and 1 point on a share nine times in ten, but another choice of orbitals often changes a share by 10 to 60% of itself, and typically moves a centre by 0.1 eV, or by 0.3 for an early metal's d and 0.7 for a metal's p."}, "notes": ["Our DFT code projects the states on free atoms' orbitals, made orthogonal by Löwdin's method, and our own script averages over energy, so counts and shares are approximate.", "A shell's centre is the mean energy of the middle 80% of its filled states, over all its element's atoms, and its marks are the means around their 10% and 90% points. Its count includes its share of the bonds, so a formally empty shell has one too.", "Energies are from the Fermi level, and states are counted down to −17 eV. A shell may have gaps between its marks, so its centre is a mean and needn't be a level. Weight in a distant band can pull a mark far out, and the centre too.", "Densities of states are of both spins, and are converged to about 5%, except beside narrow peaks and in dips. Those at the Fermi level are averaged over about 0.1 eV, so beside a steep edge they take in its tail.", "The rest of the states lies in shells that aren't named, such as most elements' outer s, or in no orbital, as between the atoms. Most metals' empty p shells aren't projected on, so their neighbours' counts and shares take in part of that weight.", "The d shell of Y is wide enough to take in part of the neighbours' states, so its weight in the filled states and at the Fermi level can be too high.", "These states are calculated without spin–orbit coupling, which would split Bi 6p."], "caution": "The crystal's structure or ground state is in some doubt; see the notes after the results.", "values": {"filled_shells": {"Y 4d": {"electrons_per_atom": 2.0, "centre_eV": -1.68, "lower_mark_eV": -5.2, "upper_mark_eV": -0.2}, "Al 3p": {"electrons_per_atom": 2.6, "centre_eV": -1.34, "lower_mark_eV": -3.3, "upper_mark_eV": -0.5}, "Bi 6s": {"electrons_per_atom": 1.6, "centre_eV": -11.34, "lower_mark_eV": -11.6, "upper_mark_eV": -10.7}, "Bi 6p": {"electrons_per_atom": 3.8, "centre_eV": -2.95, "lower_mark_eV": -4.1, "upper_mark_eV": -1.7}}, "states_at_the_fermi_level_per_eV_per_atom": 0.47, "mean_states_per_eV_per_atom_in_ranges_from_the_fermi_level": {"−1.5 to 0 eV": 0.71, "−0.3 to 0 eV": 0.72, "0 to 0.3 eV": 0.75, "0 to 1.5 eV": 0.74}, "shares_at_the_fermi_level_percent": {"Y 4d": 83, "Al 3p": 5, "Bi 6p": 2, "the rest": 9}, "states_at_the_fermi_level_per_eV_per_atom_of_its_element": {"Y 4d": 0.63, "Al 3p": 0.2, "Bi 6s": 0.004, "Bi 6p": 0.047}}, "structure": {"cell": {"a": 12.054, "b": 9.327, "c": 8.162}, "sites": [["Y", "4c", 0.001, 0.25, 0.034], ["Y", "4c", 0.22, 0.25, 0.3262], ["Y", "4c", 0.2963, 0.25, 0.8533], ["Y", "8d", 0.0661, 0.0525, 0.6822], ["Al", "4c", 0.4775, 0.25, 0.0955], ["Bi", "8d", 0.1735, 0.5078, 0.0639]], "relaxed_in": "r²SCAN+rVV10", "starting_structure": "a guess, made by putting other elements into another crystal's structure, and relaxing or resizing it with learned potentials"}, "ground_state": {"method": "r²SCAN+rVV10", "program": "our DFT code", "energy_above_hull_meV_per_atom": 1, "magnetic_order": "ferromagnetic"}, "notes_on_the_results": {"notes": ["Within 1.5 eV of the Fermi level the density of states, per eV and atom and averaged over about 0.1 eV, is highest (0.96) at +0.25 eV. Within 1.5 eV of the Fermi level it is lowest (0.47) at the Fermi level.", "The remaining notes are on the crystal's structure and ground state.", "DFT often gives a metal weak moments that the real one lacks, so this one's may not be real."]}, "run_times": {"this_property": ["Our DFT code, r²SCAN+rVV10 single point with density of states, 2 runs (32 atoms, 60 k-points, 336-point k-mesh for the density of states, spin-polarised): 3.7 to 25 min each on 16 vCPUs."]}}